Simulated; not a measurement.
{"formula": "Mg2PtZn", "space_group": "Cmcm", "property": "Bader charges", "method": {"name": "r²SCAN, with Bader's analysis of the density", "program": "our DFT code", "known_error": "In our tests on over 100 crystals, our DFT code's and VASP's mean charges of an element differed by 0.01 e in the median, and by about 0.3 e at most, in perchlorates, where our DFT code's match a calculation with all the electrons."}, "notes": ["A Bader charge is not an oxidation state: in a salt it's usually smaller, and in an alloy it also counts how the atoms share the space.", "Our own script averages the atoms' charges, and gives any maximum of the density on a bond between two like atoms of a non-metal or metalloid to those atoms.", "Electrons between the atoms, as in an electride, count as an atom's unless the density has a maximum there.", "The values leave out spin–orbit coupling."], "structure": {"cell": {"a": 8.077, "b": 6.776, "c": 4.951}, "sites": [["Mg", "8g", 0.1827, 0.3463, 0.25], ["Pt", "4c", 0, 0.6752, 0.25], ["Zn", "4a", 0, 0, 0]], "relaxed_in": "r²SCAN", "starting_structure": "a guess, made by putting other elements into another crystal's structure, and relaxing or resizing it with learned potentials"}, "values": {"mean_charges_e": {"Mg": 1.56, "Pt": -2.82, "Zn": -0.31}, "mean_basin_volumes_Å3": {"Mg": 6.3, "Pt": 36.3, "Zn": 18.9}}, "ground_state": {"method": "r²SCAN", "program": "our DFT code", "energy_above_hull_meV_per_atom": 0, "magnetic_order": "none"}, "run_times": {"this_property": ["Our DFT code, r²SCAN single point with Bader charges (8 atoms, 600 k-points): 24 s on 4 vCPUs (AMD EPYC)."]}}